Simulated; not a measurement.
{"formula": "BaAl2SiS6", "space_group": "P1", "property": "infrared spectrum", "method": {"name": "r²SCAN, from the harmonic vibrations at Γ and the Born charges", "program": "dft", "known_error": "In our tests of r²SCAN on 200 measured infrared and Raman lines of 41 crystals, half of the frequencies were within 1.6% and nine in ten within 7%, soft ones worst, but no intensity was compared with a measurement."}, "notes": ["By symmetry, the optical modes are 27A, seen in both Raman and infrared spectra.", "Only a few kinds of bond are examined in naming a mode's motion, so it may also stretch others.", "The lines are at their harmonic, transverse frequencies. Stability away from Γ wasn't calculated. Intensities are areas, averaged over directions and for a mole of the formula as it's written. A relative one has the largest as 100. Only the main shares of the kinetic energy are given.", "The remaining notes are on the crystal's structure and ground state.", "The gap in r²SCAN is typically 20 to 30% too narrow, by our tests."], "caution": "Some of these results are doubtful; see the notes after them.", "structure": {"cell": {"a": 6.157, "b": 6.241, "c": 6.398, "alpha": 99.28, "beta": 103.82, "gamma": 98.17}, "sites": [["Ba", "1a", 0, 0, 0], ["Al", "1a", 0.5247, 0.3865, 0.8238], ["Al", "1a", 0.7869, 0.5255, 0.4163], ["Si", "1a", 0.3699, 0.8133, 0.556], ["S", "1a", 0.1092, 0.5936, 0.2998], ["S", "1a", 0.2458, 0.1172, 0.5817], ["S", "1a", 0.4219, 0.7231, 0.8681], ["S", "1a", 0.5653, 0.2629, 0.1372], ["S", "1a", 0.6788, 0.858, 0.4637], ["S", "1a", 0.8582, 0.4332, 0.7454]], "relaxed_in": "r²SCAN", "starting_structure": "a guess, made by putting other elements into another crystal's structure, and relaxing or resizing it with learned potentials"}, "values": {"infrared_active_lines": 27, "strongest_line_cm-1": 455, "its_intensity_km_per_mol": 631, "total_intensity_km_per_mol": 4294, "highest_polar_longitudinal_frequency_cm-1": 567, "lines": [{"frequency_cm-1": 59, "symmetry": "A", "relative_intensity": 16, "raman_active": true, "kinetic_energy": "Ba 66%, S 24%"}, {"frequency_cm-1": 62, "symmetry": "A", "relative_intensity": 13, "raman_active": true, "kinetic_energy": "Ba 66%, S 23%"}, {"frequency_cm-1": 70, "symmetry": "A", "relative_intensity": 15, "raman_active": true, "kinetic_energy": "Ba 66%, S 23%"}, {"frequency_cm-1": 122, "symmetry": "A", "relative_intensity": 0, "raman_active": true, "kinetic_energy": "S 89%"}, {"frequency_cm-1": 134, "symmetry": "A", "relative_intensity": 3, "raman_active": true, "kinetic_energy": "S 85%"}, {"frequency_cm-1": 138, "symmetry": "A", "relative_intensity": 0, "raman_active": true, "kinetic_energy": "S 90%"}, {"frequency_cm-1": 145, "symmetry": "A", "relative_intensity": 1, "raman_active": true, "kinetic_energy": "S 96%"}, {"frequency_cm-1": 147, "symmetry": "A", "relative_intensity": 6, "raman_active": true, "kinetic_energy": "S 82%"}, {"frequency_cm-1": 165, "symmetry": "A", "relative_intensity": 2, "raman_active": true, "kinetic_energy": "S 67%, Al 24%"}, {"frequency_cm-1": 197, "symmetry": "A", "relative_intensity": 10, "raman_active": true, "kinetic_energy": "S 69%, Al 29%"}, {"frequency_cm-1": 205, "symmetry": "A", "relative_intensity": 5, "raman_active": true, "kinetic_energy": "S 77%, Al 16%"}, {"frequency_cm-1": 210, "symmetry": "A", "relative_intensity": 8, "raman_active": true, "kinetic_energy": "S 80%, Al 17%"}, {"frequency_cm-1": 224, "symmetry": "A", "relative_intensity": 10, "raman_active": true, "kinetic_energy": "S 67%, Al 24%"}, {"frequency_cm-1": 236, "symmetry": "A", "relative_intensity": 2, "raman_active": true, "kinetic_energy": "S 70%, Si 18%"}, {"frequency_cm-1": 248, "symmetry": "A", "relative_intensity": 4, "raman_active": true, "kinetic_energy": "S 67%, Al 18%"}, {"frequency_cm-1": 324, "symmetry": "A", "relative_intensity": 0, "raman_active": true, "kinetic_energy": "S 95%"}, {"frequency_cm-1": 353, "symmetry": "A", "relative_intensity": 8, "raman_active": true, "kinetic_energy": "S 93%", "motion": "stretches Al–S"}, {"frequency_cm-1": 390, "symmetry": "A", "relative_intensity": 7, "raman_active": true, "kinetic_energy": "S 88%"}, {"frequency_cm-1": 403, "symmetry": "A", "relative_intensity": 67, "raman_active": true, "kinetic_energy": "Al 51%, S 49%", "motion": "stretches Al–S"}, {"frequency_cm-1": 419, "symmetry": "A", "relative_intensity": 79, "raman_active": true, "kinetic_energy": "Al 51%, S 48%", "motion": "stretches Al–S"}, {"frequency_cm-1": 445, "symmetry": "A", "relative_intensity": 24, "raman_active": true, "kinetic_energy": "S 51%, Al 47%", "motion": "stretches Al–S"}, {"frequency_cm-1": 455, "symmetry": "A", "relative_intensity": 100, "raman_active": true, "kinetic_energy": "Al 57%, S 42%", "motion": "stretches Al–S"}, {"frequency_cm-1": 466, "symmetry": "A", "relative_intensity": 87, "raman_active": true, "kinetic_energy": "Al 54%, S 46%", "motion": "stretches Al–S"}, {"frequency_cm-1": 478, "symmetry": "A", "relative_intensity": 41, "raman_active": true, "kinetic_energy": "Al 68%, S 31%", "motion": "stretches Al–S"}, {"frequency_cm-1": 505, "symmetry": "A", "relative_intensity": 45, "raman_active": true, "kinetic_energy": "Si 60%, S 36%", "motion": "stretches Si–S"}, {"frequency_cm-1": 530, "symmetry": "A", "relative_intensity": 73, "raman_active": true, "kinetic_energy": "Si 63%, S 34%", "motion": "stretches Si–S"}, {"frequency_cm-1": 542, "symmetry": "A", "relative_intensity": 53, "raman_active": true, "kinetic_energy": "Si 61%, S 35%", "motion": "stretches Si–S"}]}, "ground_state": {"method": "r²SCAN", "program": "dft", "energy_above_hull_meV_per_atom": 0, "magnetic_order": "none"}, "notes_on_the_results": {"notes": ["The second strongest line, at 466 cm⁻¹, is 87% as strong as the strongest, so a small error could make them change places.", "The Born charges, as means over directions and each element's atoms, are 2.94 for Ba, 2.52 for Al, 2.70 for Si and −1.78 for S. A line's dipole needn't follow from the mean Born charges, since their principal values run from −2.65 to −1.22 for S."]}, "run_times": {"this_property": ["r²SCAN DFPT Γ-point phonons, permittivity and Born charges with their ground state (10 atoms, 48 k-points, further k-points of its own for the field's response): 27 s on 16 vCPUs (AMD EPYC)."]}}